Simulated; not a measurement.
{"material": "Fd-3m YPt₂(100) on Pnma Cs₂S(100)", "family": "metals on semiconductors and insulators", "design": {"substrate": "Cs2S", "film": "YPt2", "fit": 1}, "method": "One abrupt interface between two stoichiometric slabs in vacuum, at 0 K, with the film strained to the substrate. Indices are on the axes of each space group's standard setting. Each crystal was relaxed beforehand in r²SCAN+rVV10 in VASP. The learned potential PET-MAD ranked its faces and endings, and with D3 chose the arrangement, and but for magnetic metals and some other magnets set the film's thinning and inner displacements and each slab's far face, which DFT holds as they are. r²SCAN+rVV10 in our DFT code (PAW, 480 eV, dipole correction) relaxed up to 6 Å on each side of the interface, and the same atoms of each slab alone, for up to three pairs of endings. The values are those of the pair with the highest work of separation less the cost of its two cuts, which is the potential's less what the bare slabs gain in DFT. Band edges are those of the unstrained bulk crystals in HSE06, plus any spin–orbit shift from r²SCAN in VASP, lined up by the atoms' potentials in each slab's middle, and followed to the interface along any field there.", "check_against_measurements": {"summary": "The barriers were compared with published measurements on 249 pairs, whatever face was measured and with a pair's two barriers related by its measured gap, and were 0.45 eV off for electrons and 0.53 for holes (root mean square), with the largest misses on wide gaps. Their differences between two substrates under one metal beat predicting none, though for electrons only narrowly without the gaps of over 5 eV, but those between two metals on one substrate didn't: they were 0.44 eV off against 0.38, though 70% of those measured at 0.2 eV or more had the right sign. The works were compared with those of 62 pairs, mostly from liquid drops on ceramics or glass and then raised by 28% (the median by which the solid metals' calculated surface energies exceed their liquids' measured surface tensions), and were 0.76 J/m² too high on average, most of all on nitrides, SiC and diamond, and their differences were worse than predicting none (1.04 against 0.54 J/m²). The dipole is unchecked. Where two metals' barriers were calculated to differ by 0.65 eV or more, the measured difference was typically a third of that, so a ranking of metals is the calculation's, and may not hold in real contacts. The 25 electron barriers that were calculated at 0.6 eV or less, with 1.5 eV or more for holes, were 0.5 eV too low on average. About a fifth of the library was added after this comparison: most of its magnets, ordered alloys and semimetals, every crystal of over 24 atoms, and those with Pr, Nd or a noble gas. Eleven electron barriers with those metals, seven of them Cr's, were then 0.77 eV off, or 0.43 without Cr on BN, which was 2.2 eV too low. Three more were stopped unfinished.", "properties": {"electron barrier": {"bar": "missed, with an error in a change of substrate of 0.63 eV, against a bar of 0.40 and 1.31 for predicting no change", "least_change_taken_as_resolved": "0.65 eV"}, "hole barrier": {"bar": "missed, with an error in a change of substrate of 0.80 eV, against a bar of 0.40 and 1.71 for predicting no change", "least_change_taken_as_resolved": "0.8 eV"}}, "failed": {"a barrier's change between two metals on one substrate": "an error of 0.44 eV, against a bar of 0.40 and 0.38 for predicting no change", "work of separation": "an error in a change of 1.04 J/m², against a bar of 0.45 and 0.54 for predicting no change"}}, "known_limit": "Against measurements of liquid metals on crystals with a gap, this method's works of separation did worse than predicting no change. They are those of ideal, clean faces, and can be many times the measured ones, above all on diamond, SiC and nitrides.", "warnings": ["Nothing tests how far the two crystals would react in time, or whether this interface could be grown. Other faces, endings or oxygen contents can give very different values."], "caution": "Some of these results are doubtful; see the notes after them.", "substrate": {"formula": "Cs2S", "space_group": "Pnma", "lattice_lengths_A": [8.469, 5.354, 10.415], "face": "(100)", "cells_in_the_ending": 1, "outer_planes_before_relaxing": "Cs, Cs at 1.0 Å, S₂ at 1.9 Å, Cs at 2.8 Å", "on_the_relaxed_bare_face": "each element's outermost atom lies at a depth of 0.0 Å for Cs and 1.3 Å for S", "hse06_gap_eV": 3.22, "r2scan_rvv10_gap_without_spin_orbit_coupling_eV": 2.75, "spin_orbit_coupling_included": true, "bare_ionisation_energy_eV": 2.93, "bare_electron_affinity_eV": -0.29}, "film": {"formula": "YPt2", "space_group": "Fd-3m", "lattice_lengths_A": [7.633, 7.633, 7.633], "face": "(100)", "cells_in_the_ending": 1, "outer_planes_before_relaxing": "Pt, Y at 1.0 Å, Pt₂ at 1.9 Å, Y at 2.9 Å (the cut goes through a plane of Pt₂, and leaves it partly filled, with Pt)", "on_the_relaxed_bare_face": "each element's outermost atom lies at a depth of 0.0 Å for Pt and 0.4 Å for Y", "note": "The lattice lengths are the unstrained crystal's, and the bare levels the strained film's.", "bare_work_function_eV": 3.9}, "fit": "2 cells of YPt₂(100) on 1 of Cs₂S(100), with [011] along [010], in 55.8 Å² and 72 atoms; the film is strained by −0.8% and −3.5% in the plane and +2.5% along its normal", "values": {"electron_barrier_eV": 0.64, "hole_barrier_eV": 2.58, "work_of_separation_J_per_m2": 1.0, "shortest_distance_across_A": 2.71, "interface_dipole_eV": 3.55}, "standard_errors": {"work_of_separation_J_per_m2": 0.04, "electron_barrier_eV": 0.06, "hole_barrier_eV": 0.06, "interface_dipole_eV": 0.15, "shortest_distance_across_A": 0.01}, "definitions": {"electron_barrier_eV": "The substrate's conduction edge less the Fermi level.", "hole_barrier_eV": "The Fermi level less the substrate's valence edge.", "work_of_separation_J_per_m2": "The energy to part the interface into two relaxed slabs, with the film still strained.", "shortest_distance_across_A": "The shortest distance between an atom of the substrate and one of the film.", "interface_dipole_eV": "How far joining raises the film's levels against the substrate's, from where a common vacuum level puts them.", "standard_errors": "Rough allowances for tied endings, a field in a slab, charge in r²SCAN's bands or a semimetal's gap on the k-mesh. They aren't statistical, and leave out the method's own error."}, "search": ["the learned potential PET-MAD, with D3's dispersion, relaxed 48 placings of 6 pairs of endings, and has a work of separation of 1.10 J/m² for this one", "Cs₂S ends, before relaxing and in one cell of its face, in Cs, Cs at 1.0 Å, S₂ at 1.9 Å, Cs at 2.8 Å", "YPt₂ ends, before relaxing and in one cell of its face, in Pt, Y at 1.0 Å, Pt₂ at 1.9 Å, Y at 2.9 Å (the cut goes through a plane of Pt₂, and leaves it partly filled, with Pt)"], "other_endings": ["in the same DFT with Cs₂S ending in Cs, Cs at 1.5 Å, S₂ at 2.3 Å and YPt₂ ending in Y, Pt₂ at 1.0 Å, Y at 1.9 Å, Pt₂ at 2.9 Å, which ranks 0.00 J/m² behind: electron barrier 0.62 eV, hole barrier 2.60 eV, dipole +3.86 eV and work of separation 1.09 J/m², with a bare ionisation energy of 2.36 eV for Cs₂S, a bare work function of 3.62 eV for YPt₂ and Y–S nearest across (its joined cell's furthest atom, of Pt, moved 3.01 Å; less sure, for a field in a slab, states deep in a bare slab's gap, a rearranged joined cell, a rearranged bare slab and the start of a reaction or of mixing)", "in the same DFT with YPt₂ ending in Y, Pt₂ at 1.0 Å, Y at 1.9 Å, Pt₂ at 2.9 Å, which ranks 0.02 J/m² behind: electron barrier 0.52 eV, hole barrier 2.69 eV, dipole +3.39 eV and work of separation 1.05 J/m², with a bare work function of 3.62 eV for YPt₂ and Y–S nearest across (its joined cell's furthest atom, of Pt, moved 2.80 Å; less sure, for a field in a slab, a rearranged joined cell and a rearranged bare slab)", "another pair of endings ties with the first, in this ranking or in the potential's alone, so its values could have come first"], "bonding": "shortest distance across 2.71 Å (Y–S, the film's atom first); contacts within 1.17 times their covalent radii and 0.7 Å of both atoms' shortest: Y–S 3.6 per nm² at 2.71–2.86 Å, Pt–Cs 14.3 per nm² at 3.22–3.87 Å", "structure": {"cell_A": [[5.354, 0.0, 0.0], [0.0, 10.415, 0.0], [0.0, 0.0, 48.0]], "symbols": "Cs Cs S S Cs Cs Cs Cs S S Cs Cs Cs Cs S S Cs Cs Cs Cs S S Cs Cs Cs Cs S S Cs Cs Pt Y Pt Pt Y Pt Pt Y Pt Pt Y Pt Pt Y Pt Pt Y Pt Pt Y Pt Pt Y Pt Pt Y Pt Pt Y Pt Pt Y Pt Pt Y Pt Pt Y Pt Pt Y Pt", "substrate_atoms": 30, "positions_from_the_learned_potential_A": [[1.35, 7.26, 6.96], [1.33, 1.04, 7.29], [1.34, 4.09, 8.61], [4.01, 9.22, 8.36], [4.02, 5.87, 9.5], [4.02, 1.85, 10.31], [1.34, 8.66, 10.85], [1.34, 4.43, 12.04], [1.34, 1.16, 12.76], [4.02, 6.37, 12.89], [4.02, 9.66, 13.69], [4.02, 3.38, 14.73], [1.34, 7.03, 15.16], [1.34, 0.76, 16.2], [1.34, 4.05, 17.0], [4.02, 9.26, 17.13], [4.02, 5.97, 17.92], [4.02, 1.82, 18.96], [1.34, 8.59, 19.4], [1.34, 4.45, 20.43], [1.34, 1.16, 21.23], [4.02, 6.37, 21.36], [4.02, 9.61, 22.08], [4.02, 3.36, 23.07], [1.39, 7.0, 23.84], [1.29, 0.49, 24.67], [1.43, 3.87, 25.66], [3.89, 9.09, 25.49], [4.12, 5.86, 26.19], [4.08, 1.98, 26.61], [2.14, 0.52, 41.04], [4.82, 1.33, 40.52], [0.85, 3.87, 39.53], [3.45, 3.87, 39.54], [2.14, 1.31, 38.48], [4.81, 2.41, 37.74], [4.81, 10.21, 37.46], [2.14, 3.88, 36.56], [3.48, 1.31, 35.66], [0.8, 1.31, 35.66], [4.81, 3.91, 34.7], [2.14, 0.01, 33.7], [2.14, 2.61, 33.7], [4.87, 1.32, 32.73], [0.83, 4.0, 31.69], [3.51, 3.89, 31.79], [2.25, 1.17, 30.72], [4.87, 2.45, 29.93], [4.79, 10.31, 29.84], [1.67, 3.93, 28.46], [1.31, 0.9, 28.25], [2.14, 5.73, 41.04], [4.82, 6.54, 40.52], [0.85, 9.08, 39.53], [3.45, 9.08, 39.54], [2.14, 6.52, 38.48], [4.81, 7.62, 37.74], [4.81, 5.0, 37.46], [2.14, 9.09, 36.56], [3.48, 6.51, 35.66], [0.8, 6.52, 35.66], [4.81, 9.12, 34.7], [2.14, 5.21, 33.7], [2.14, 7.82, 33.7], [4.83, 6.48, 32.74], [0.77, 9.1, 31.83], [3.48, 9.1, 31.81], [2.19, 6.58, 30.74], [4.77, 7.63, 29.98], [4.55, 5.08, 29.59], [3.04, 9.0, 28.03], [1.22, 6.73, 28.25]], "relaxed_positions_A": [[1.35, 7.26, 6.96], [1.33, 1.04, 7.29], [1.34, 4.09, 8.61], [4.01, 9.22, 8.36], [4.02, 5.87, 9.5], [4.02, 1.85, 10.31], [1.34, 8.66, 10.85], [1.34, 4.43, 12.04], [1.34, 1.16, 12.76], [4.02, 6.37, 12.89], [4.02, 9.66, 13.69], [4.02, 3.38, 14.73], [1.34, 7.03, 15.16], [1.34, 0.76, 16.2], [1.34, 4.05, 17.0], [4.02, 9.26, 17.13], [4.02, 5.97, 17.92], [4.02, 1.82, 18.96], [1.34, 8.59, 19.4], [1.34, 4.45, 20.43], [1.34, 1.16, 21.23], [4.02, 6.37, 21.36], [4.01, 9.62, 22.1], [4.02, 3.33, 23.07], [1.41, 7.0, 23.85], [1.27, 0.5, 24.66], [1.48, 3.86, 25.68], [3.85, 9.11, 25.51], [4.15, 5.88, 26.15], [4.1, 1.98, 26.6], [2.13, 0.54, 41.01], [4.8, 1.35, 40.49], [0.83, 3.88, 39.5], [3.43, 3.88, 39.51], [2.13, 1.32, 38.45], [4.8, 2.43, 37.71], [4.8, 10.22, 37.43], [2.12, 3.89, 36.53], [3.46, 1.32, 35.63], [0.78, 1.32, 35.63], [4.8, 3.92, 34.67], [2.12, 0.02, 33.67], [2.12, 2.62, 33.67], [4.86, 1.33, 32.74], [0.84, 4.03, 31.6], [3.53, 3.9, 31.75], [2.25, 1.18, 30.75], [4.85, 2.4, 29.92], [4.79, 10.26, 29.76], [1.73, 3.95, 28.52], [1.31, 0.96, 28.26], [2.13, 5.74, 41.01], [4.8, 6.56, 40.49], [0.83, 9.09, 39.5], [3.43, 9.09, 39.51], [2.13, 6.53, 38.45], [4.8, 7.63, 37.71], [4.8, 5.01, 37.43], [2.12, 9.1, 36.53], [3.46, 6.53, 35.63], [0.78, 6.53, 35.63], [4.8, 9.13, 34.67], [2.12, 5.23, 33.67], [2.12, 7.83, 33.67], [4.83, 6.5, 32.75], [0.78, 9.11, 31.76], [3.49, 9.12, 31.78], [2.18, 6.58, 30.76], [4.75, 7.58, 29.96], [4.53, 5.04, 29.54], [2.95, 9.01, 28.07], [1.2, 6.7, 28.24]], "largest_force_eV_per_A": 0.018}, "notes_on_the_results": {"warnings": ["The slab of Cs₂S carries a field, by which its levels are put 0.32 eV lower at the interface than in its middle. The values are less sure for that."]}, "run_times": ["structure search with the learned potential PET-MAD and D3 (72 atoms): 229 s on 16 vCPUs (Intel Xeon).", "r²SCAN+rVV10 potentials and edges of a bulk crystal in our DFT code (12 atoms): 11 s on 16 vCPUs (AMD EPYC).", "HSE06 band edges of a bulk crystal in our DFT code (12 atoms): 7 s on 16 vCPUs (AMD EPYC).", "r²SCAN+rVV10 relaxation of a slab in our DFT code, 3 runs (72 atoms): 1,415 to 1,870 s each on 16 vCPUs (Intel Xeon).", "r²SCAN+rVV10 single point of a slab in our DFT code, 3 runs (72 atoms): 1,060 to 1,622 s each on 16 vCPUs (Intel Xeon).", "r²SCAN+rVV10 relaxation of a slab in our DFT code, 4 runs (30 to 42 atoms): 40 to 313 s each on 16 vCPUs (Intel Xeon).", "r²SCAN+rVV10 single point of a slab in our DFT code, 4 runs (30 to 42 atoms): 65 to 82 s each on 16 vCPUs (Intel Xeon)."]}